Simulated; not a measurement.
{"material": "Cmcm Y₃Ge₄(001) on P-62m CaAgAs(10-10)", "family": "metals on semiconductors and insulators", "design": {"substrate": "CaAgAs", "film": "Y3Ge4", "fit": 1}, "method": "One abrupt interface between two stoichiometric slabs in vacuum, at 0 K, with the film strained to the substrate. Indices are on the axes of each space group's standard setting. Each crystal was relaxed beforehand in r²SCAN+rVV10 in VASP. The learned potential PET-MAD ranked its faces and endings, and with D3 chose the arrangement, and but for magnetic metals and some other magnets set the film's thinning and inner displacements and each slab's far face, which DFT holds as they are. r²SCAN+rVV10 in our DFT code (PAW, 480 eV, dipole correction) relaxed up to 6 Å on each side of the interface, and the same atoms of each slab alone, for up to three pairs of endings. The values are those of the pair with the highest work of separation less the cost of its two cuts, which is the potential's less what the bare slabs gain in DFT. Band edges are those of the unstrained bulk crystals in HSE06, plus any spin–orbit shift, lined up by the atoms' potentials in each slab's middle, and followed to the interface along any field there. The spin–orbit shifts of CaAgAs are HSE06's own, on that build. They're how far the whole zone's edges move, against the mean potential, when the coupling is turned on.", "check_against_measurements": {"summary": "The barriers were compared with published measurements on 249 pairs, whatever face was measured and with a pair's two barriers related by its measured gap, and were 0.45 eV off for electrons and 0.53 for holes (root mean square), with the largest misses on wide gaps. Their differences between two substrates under one metal beat predicting none, though for electrons only narrowly without the gaps of over 5 eV, but those between two metals on one substrate didn't: they were 0.44 eV off against 0.38, though 70% of those measured at 0.2 eV or more had the right sign. The works were compared with those of 62 pairs, mostly from liquid drops on ceramics or glass and then raised by 28% (the median by which the solid metals' calculated surface energies exceed their liquids' measured surface tensions), and were 0.76 J/m² too high on average, most of all on nitrides, SiC and diamond, and their differences were worse than predicting none (1.04 against 0.54 J/m²). The dipole is unchecked. Where two metals' barriers were calculated to differ by 0.65 eV or more, the measured difference was typically a third of that, so a ranking of metals is the calculation's, and may not hold in real contacts. The 25 electron barriers that were calculated at 0.6 eV or less, with 1.5 eV or more for holes, were 0.5 eV too low on average. About a fifth of the library was added after this comparison: most of its magnets, ordered alloys and semimetals, every crystal of over 24 atoms, and those with Pr, Nd or a noble gas. Eleven electron barriers with those metals, seven of them Cr's, were then 0.77 eV off, or 0.43 without Cr on BN, which was 2.2 eV too low. Three more were stopped unfinished.", "properties": {"electron barrier": {"bar": "missed, with an error in a change of substrate of 0.63 eV, against a bar of 0.40 and 1.31 for predicting no change", "least_change_taken_as_resolved": "0.65 eV"}, "hole barrier": {"bar": "missed, with an error in a change of substrate of 0.80 eV, against a bar of 0.40 and 1.71 for predicting no change", "least_change_taken_as_resolved": "0.8 eV"}}, "failed": {"a barrier's change between two metals on one substrate": "an error of 0.44 eV, against a bar of 0.40 and 0.38 for predicting no change", "work of separation": "an error in a change of 1.04 J/m², against a bar of 0.45 and 0.54 for predicting no change"}}, "known_limit": "Against measurements of liquid metals on crystals with a gap, this method's works of separation did worse than predicting no change. They are those of ideal, clean faces, and can be many times the measured ones, above all on diamond, SiC and nitrides.", "warnings": ["Nothing tests how far the two crystals would react in time, or whether this interface could be grown. Other faces, endings or oxygen contents can give very different values."], "caution": "Some of these results are doubtful; see the notes after them.", "substrate": {"formula": "CaAgAs", "space_group": "P-62m", "lattice_lengths_A": [7.18, 7.18, 4.264], "face": "(10-10)", "cells_in_the_ending": 1, "outer_planes_before_relaxing": "Ag, As at 0.5 Å, Ca at 1.0 Å, Ca at 2.1 Å", "on_the_relaxed_bare_face": "each element's outermost atom lies at a depth of 0.0 Å for Ag, 0.3 Å for As and 0.6 Å for Ca", "hse06_gap_eV": 0.06, "r2scan_rvv10_gap_without_spin_orbit_coupling_eV": 0.1, "spin_orbit_coupling_included": true, "bare_ionisation_energy_eV": 3.73, "bare_electron_affinity_eV": 3.67}, "film": {"formula": "Y3Ge4", "space_group": "Cmcm", "lattice_lengths_A": [4.066, 10.633, 14.208], "face": "(001)", "cells_in_the_ending": 1, "outer_planes_before_relaxing": "YGe, YGe at 2.2 Å", "on_the_relaxed_bare_face": "each element's outermost atom lies at a depth of 0.0 Å for Ge and 0.1 Å for Y", "note": "The lattice lengths are the unstrained crystal's, and the bare levels the strained film's.", "bare_work_function_eV": 3.17}, "fit": "4 cells of Y₃Ge₄(001) on 3 of CaAgAs(10-10), with [100] along [0001], in 91.9 Å² and 164 atoms; the film is strained by +4.9% and +1.3% in the plane and −1.9% along its normal", "values": {"electron_barrier_eV": 0.06, "hole_barrier_eV": 0.0, "work_of_separation_J_per_m2": 1.88, "shortest_distance_across_A": 2.55, "interface_dipole_eV": -0.56}, "standard_errors": {"electron_barrier_eV": 0.2, "hole_barrier_eV": 0.2, "interface_dipole_eV": 0.2}, "definitions": {"electron_barrier_eV": "The substrate's conduction edge less the Fermi level.", "hole_barrier_eV": "The Fermi level less the substrate's valence edge.", "work_of_separation_J_per_m2": "The energy to part the interface into two relaxed slabs, with the film still strained.", "shortest_distance_across_A": "The shortest distance between an atom of the substrate and one of the film.", "interface_dipole_eV": "How far joining raises the film's levels against the substrate's, from where a common vacuum level puts them.", "standard_errors": "Rough allowances for tied endings, a field in a slab, charge in r²SCAN's bands or a semimetal's gap on the k-mesh. They aren't statistical, and leave out the method's own error."}, "search": ["the learned potential PET-MAD, with D3's dispersion, relaxed 126 placings of 9 pairs of endings, and has a work of separation of 1.85 J/m² for this one", "CaAgAs ends, before relaxing and in one cell of its face, in Ag, As at 0.5 Å, Ca at 1.0 Å, Ca at 2.1 Å", "Y₃Ge₄ ends, before relaxing and in one cell of its face, in YGe, YGe at 2.2 Å"], "other_endings": ["in the same DFT with Y₃Ge₄ ending in YGe, Ge at 1.5 Å, YGe at 3.0 Å, which ranks 0.21 J/m² behind: electron barrier 0.12 eV, hole barrier −0.06 eV and work of separation 1.77 J/m², with a bare work function of 4.10 eV for Y₃Ge₄ and Ge–Ag nearest across (its joined cell's furthest atom, of Y, moved 0.42 Å; less sure, for charge in r²SCAN's own bands and a negative barrier)", "in the same DFT with Y₃Ge₄ ending in Ge, YGe at 1.5 Å, which ranks 0.32 J/m² behind: electron barrier 0.05 eV, hole barrier 0.01 eV and work of separation 1.54 J/m², with a bare work function of 4.38 eV for Y₃Ge₄ and Ge–As nearest across (its joined cell's furthest atom, of Ag, moved 0.83 Å; less sure, for charge in r²SCAN's own bands and the start of a reaction or of mixing)"], "bonding": "shortest distance across 2.55 Å (Ge–As, the film's atom first); contacts within 1.17 times their covalent radii and 0.7 Å of both atoms' shortest: Ge–As 1.1 per nm² at 2.55 Å, Ge–Ag 6.5 per nm² at 2.57–2.98 Å, Y–As 5.4 per nm² at 2.80–3.06 Å, Ge–Ca 3.3 per nm² at 2.88–3.24 Å, Y–Ag 5.4 per nm² at 3.10–3.29 Å, Y–Ca 3.3 per nm² at 3.50–3.61 Å", "structure": {"cell_A": [[4.264, 0.0, 0.0], [0.0, 21.541, 0.0], [0.0, 0.0, 50.4]], "symbols": "Ca Ag As Ag As Ca Ca As Ag Ca Ag As Ag As Ca Ca As Ag Ca Ag As Ag As Ca Ca As Ag Ca Ag As Ag As Ca Ca As Ag Ca Ag As Ag As Ca Ca As Ag Ca Ag As Ag As Ca Ca As Ag Ca Ag As Ag As Ca Ca As Ag Ca Ag As Ag As Ca Ca As Ag Ca Ag As Ag As Ca Ca As Ag Ca Ag As Ag As Ca Ca As Ag Ca Ag As Ag As Ca Ca As Ag Ca Ag As Ag As Ca Ca As Ag Ge Y Ge Y Ge Ge Y Ge Y Ge Y Ge Ge Y Ge Y Ge Y Ge Ge Y Ge Y Ge Y Ge Ge Y Ge Y Ge Y Ge Ge Y Ge Y Ge Y Ge Ge Y Ge Y Ge Y Ge Ge Y Ge Y Ge Y Ge Ge Y", "substrate_atoms": 108, "positions_from_the_learned_potential_A": [[4.26, 2.9, 6.67], [2.13, 5.59, 6.84], [0.0, 7.19, 6.59], [2.13, 0.9, 8.14], [2.13, 3.57, 8.59], [4.26, 5.73, 9.19], [4.26, 2.07, 10.23], [2.13, 7.18, 10.75], [2.13, 4.49, 11.24], [0.0, 6.56, 12.79], [2.13, 1.8, 12.79], [0.0, 3.59, 12.79], [2.13, 4.49, 14.34], [2.13, 0.0, 14.86], [0.0, 2.1, 15.36], [0.0, 5.69, 16.44], [2.13, 3.59, 16.94], [2.13, 0.9, 17.46], [0.0, 2.97, 19.01], [2.13, 5.39, 19.01], [0.0, 7.18, 19.01], [2.13, 0.9, 20.56], [2.13, 3.59, 21.08], [0.0, 5.69, 21.58], [0.0, 2.1, 22.65], [2.13, 7.18, 23.16], [2.13, 4.49, 23.68], [4.24, 6.58, 25.27], [2.03, 1.83, 25.21], [4.17, 3.59, 25.29], [1.98, 4.44, 26.81], [1.97, 21.48, 27.23], [4.01, 1.92, 27.78], [3.96, 5.44, 29.0], [1.67, 3.26, 29.52], [1.53, 0.4, 30.07], [4.26, 10.08, 6.67], [2.13, 12.77, 6.84], [0.0, 14.37, 6.59], [2.13, 8.08, 8.14], [2.13, 10.75, 8.59], [4.26, 12.91, 9.19], [4.26, 9.25, 10.23], [2.13, 14.36, 10.75], [2.13, 11.67, 11.24], [0.0, 13.74, 12.79], [2.13, 8.98, 12.79], [0.0, 10.77, 12.79], [2.13, 11.67, 14.34], [2.13, 7.18, 14.86], [0.0, 9.28, 15.36], [0.0, 12.88, 16.44], [2.13, 10.77, 16.94], [2.13, 8.08, 17.46], [0.0, 10.15, 19.01], [2.13, 12.57, 19.01], [0.0, 14.36, 19.01], [2.13, 8.08, 20.56], [2.13, 10.77, 21.08], [0.0, 12.88, 21.58], [0.0, 9.28, 22.65], [2.13, 14.36, 23.16], [2.13, 11.67, 23.68], [0.07, 13.77, 25.18], [2.19, 8.98, 25.22], [0.07, 10.76, 25.2], [2.27, 11.73, 26.66], [2.1, 7.12, 27.36], [0.21, 9.43, 27.82], [0.24, 12.97, 28.71], [2.34, 10.99, 29.23], [2.61, 8.14, 29.69], [4.26, 17.26, 6.67], [2.13, 19.95, 6.84], [0.0, 0.01, 6.59], [2.13, 15.26, 8.14], [2.13, 17.93, 8.59], [4.26, 20.09, 9.19], [4.26, 16.43, 10.23], [2.13, 21.54, 10.75], [2.13, 18.85, 11.24], [0.0, 20.92, 12.79], [2.13, 16.16, 12.79], [0.0, 17.95, 12.79], [2.13, 18.85, 14.34], [2.13, 14.36, 14.86], [0.0, 16.47, 15.36], [0.0, 20.06, 16.44], [2.13, 17.95, 16.94], [2.13, 15.26, 17.46], [0.0, 17.33, 19.01], [2.13, 19.75, 19.01], [0.0, 21.54, 19.01], [2.13, 15.26, 20.56], [2.13, 17.95, 21.08], [0.0, 20.06, 21.58], [0.0, 16.47, 22.65], [2.13, 21.54, 23.16], [2.13, 18.85, 23.68], [4.21, 20.92, 25.15], [2.18, 16.17, 25.19], [0.01, 17.95, 25.2], [2.12, 18.79, 26.66], [2.31, 14.42, 27.25], [0.16, 16.44, 27.78], [4.15, 19.94, 28.59], [2.31, 17.87, 29.31], [2.54, 15.31, 30.05], [3.0, 16.88, 43.81], [0.86, 14.46, 42.72], [3.0, 12.13, 42.54], [0.87, 11.37, 40.53], [3.0, 13.85, 40.65], [3.0, 12.15, 38.64], [0.87, 14.42, 38.48], [3.0, 16.2, 37.11], [2.89, 12.67, 35.75], [0.72, 14.9, 35.57], [2.76, 15.62, 33.57], [0.64, 13.19, 33.58], [0.48, 14.75, 31.52], [2.7, 12.51, 31.63], [3.0, 6.11, 43.81], [0.86, 3.69, 42.72], [3.0, 1.36, 42.54], [0.87, 0.6, 40.53], [3.0, 3.08, 40.65], [3.0, 1.37, 38.64], [0.87, 3.64, 38.48], [3.0, 5.43, 37.11], [3.16, 1.84, 35.71], [1.01, 4.09, 35.62], [3.18, 4.96, 33.77], [1.19, 2.55, 33.59], [1.21, 4.55, 31.69], [3.46, 2.22, 31.53], [0.86, 0.72, 43.81], [3.0, 19.84, 42.72], [0.87, 17.52, 42.54], [3.0, 16.76, 40.53], [0.87, 19.24, 40.65], [0.87, 17.53, 38.64], [3.0, 19.8, 38.48], [0.87, 0.05, 37.11], [0.77, 18.0, 35.67], [3.11, 20.29, 35.51], [1.16, 21.11, 33.44], [2.73, 18.51, 33.53], [3.58, 20.88, 31.33], [0.46, 17.95, 31.45], [0.86, 11.49, 43.81], [3.0, 9.07, 42.72], [0.87, 6.75, 42.54], [3.0, 5.99, 40.53], [0.87, 8.47, 40.65], [0.87, 6.76, 38.64], [3.0, 9.03, 38.48], [0.87, 10.82, 37.11], [0.87, 7.24, 35.8], [2.95, 9.54, 35.69], [0.77, 10.29, 33.78], [2.97, 7.86, 33.8], [2.92, 9.53, 31.82], [0.81, 7.43, 31.87]], "relaxed_positions_A": [[4.26, 2.9, 6.67], [2.13, 5.59, 6.84], [0.0, 7.19, 6.59], [2.13, 0.9, 8.14], [2.13, 3.57, 8.59], [4.26, 5.73, 9.19], [4.26, 2.07, 10.23], [2.13, 7.18, 10.75], [2.13, 4.49, 11.24], [0.0, 6.56, 12.79], [2.13, 1.8, 12.79], [0.0, 3.59, 12.79], [2.13, 4.49, 14.34], [2.13, 0.0, 14.86], [0.0, 2.1, 15.36], [0.0, 5.69, 16.44], [2.13, 3.59, 16.94], [2.13, 0.9, 17.46], [0.0, 2.97, 19.01], [2.13, 5.39, 19.01], [0.0, 7.18, 19.01], [2.13, 0.9, 20.56], [2.13, 3.59, 21.08], [0.0, 5.69, 21.58], [0.0, 2.1, 22.65], [2.13, 7.18, 23.16], [2.13, 4.49, 23.68], [4.3, 6.62, 25.2], [2.18, 1.79, 25.18], [4.3, 3.61, 25.21], [2.19, 4.51, 26.68], [2.21, 21.49, 27.21], [4.35, 1.97, 27.68], [4.36, 5.61, 28.7], [2.24, 3.42, 29.19], [2.26, 0.73, 29.89], [4.26, 10.08, 6.67], [2.13, 12.77, 6.84], [0.0, 14.37, 6.59], [2.13, 8.08, 8.14], [2.13, 10.75, 8.59], [4.26, 12.91, 9.19], [4.26, 9.25, 10.23], [2.13, 14.36, 10.75], [2.13, 11.67, 11.24], [0.0, 13.74, 12.79], [2.13, 8.98, 12.79], [0.0, 10.77, 12.79], [2.13, 11.67, 14.34], [2.13, 7.18, 14.86], [0.0, 9.28, 15.36], [0.0, 12.88, 16.44], [2.13, 10.77, 16.94], [2.13, 8.08, 17.46], [0.0, 10.15, 19.01], [2.13, 12.57, 19.01], [0.0, 14.36, 19.01], [2.13, 8.08, 20.56], [2.13, 10.77, 21.08], [0.0, 12.88, 21.58], [0.0, 9.28, 22.65], [2.13, 14.36, 23.16], [2.13, 11.67, 23.68], [0.04, 13.77, 25.25], [2.17, 9.04, 25.24], [0.04, 10.78, 25.24], [2.2, 11.77, 26.75], [2.2, 7.21, 27.27], [0.09, 9.44, 28.0], [0.1, 13.03, 28.89], [2.23, 11.04, 29.34], [2.28, 7.75, 29.8], [4.26, 17.26, 6.67], [2.13, 19.95, 6.84], [0.0, 0.01, 6.59], [2.13, 15.26, 8.14], [2.13, 17.93, 8.59], [4.26, 20.09, 9.19], [4.26, 16.43, 10.23], [2.13, 21.54, 10.75], [2.13, 18.85, 11.24], [0.0, 20.92, 12.79], [2.13, 16.16, 12.79], [0.0, 17.95, 12.79], [2.13, 18.85, 14.34], [2.13, 14.36, 14.86], [0.0, 16.47, 15.36], [0.0, 20.06, 16.44], [2.13, 17.95, 16.94], [2.13, 15.26, 17.46], [0.0, 17.33, 19.01], [2.13, 19.75, 19.01], [0.0, 21.54, 19.01], [2.13, 15.26, 20.56], [2.13, 17.95, 21.08], [0.0, 20.06, 21.58], [0.0, 16.47, 22.65], [2.13, 21.54, 23.16], [2.13, 18.85, 23.68], [4.3, 20.87, 25.17], [2.18, 16.15, 25.26], [0.05, 17.92, 25.26], [2.2, 18.76, 26.78], [2.21, 14.45, 27.34], [0.1, 16.48, 27.95], [4.35, 20.02, 28.7], [2.25, 17.99, 29.57], [2.29, 15.49, 30.47], [2.34, 16.63, 44.04], [0.2, 14.21, 42.95], [2.34, 11.88, 42.77], [0.21, 11.12, 40.76], [2.34, 13.6, 40.88], [2.34, 11.9, 38.87], [0.21, 14.17, 38.72], [2.34, 15.95, 37.35], [2.34, 12.45, 35.97], [0.21, 14.72, 35.78], [2.33, 15.51, 33.8], [0.19, 13.0, 33.78], [0.17, 14.57, 31.71], [2.31, 12.35, 31.81], [2.34, 5.86, 44.04], [0.2, 3.44, 42.95], [2.34, 1.11, 42.77], [0.21, 0.35, 40.76], [2.34, 2.83, 40.88], [2.34, 1.13, 38.87], [0.21, 3.4, 38.72], [2.34, 5.18, 37.35], [2.34, 1.58, 36.07], [0.22, 3.86, 35.88], [2.34, 4.48, 33.96], [0.2, 2.14, 33.95], [2.28, 5.08, 31.13], [4.4, 2.87, 31.17], [0.21, 0.47, 44.04], [2.34, 19.59, 42.95], [0.21, 17.27, 42.77], [2.34, 16.51, 40.76], [0.21, 18.99, 40.88], [0.21, 17.28, 38.87], [2.34, 19.55, 38.72], [0.21, -0.2, 37.35], [0.2, 17.89, 35.89], [2.35, 20.14, 35.77], [2.28, 21.48, 33.09], [2.3, 18.45, 33.76], [4.4, 21.45, 31.2], [0.16, 18.24, 31.72], [0.21, 11.24, 44.04], [2.34, 8.82, 42.95], [0.21, 6.5, 42.77], [2.34, 5.74, 40.76], [0.21, 8.22, 40.88], [0.21, 6.51, 38.87], [2.34, 8.78, 38.72], [0.21, 10.57, 37.35], [0.21, 6.97, 36.01], [2.35, 9.29, 35.84], [0.21, 10.01, 33.89], [2.33, 7.52, 33.96], [2.34, 9.24, 31.89], [0.18, 7.04, 31.98]], "largest_force_eV_per_A": 0.027}, "notes_on_the_results": {"warnings": ["The Fermi level has reached r²SCAN's own valence band, whose carriers hold it back, so the barriers are less sure. The edges are read just behind the relaxed atoms.", "The joined cell has rearranged, moving an atom of Ge in Y₃Ge₄ by 2.6 Å, and another search could end elsewhere.", "The crystals have begun to react or mix, and the values include that. These atoms have lost at least half of their shortest bonds to their own crystal, and are bonded to the other: 1 Ge of Y₃Ge₄ (from Ge to As) and 1 Ge of Y₃Ge₄ (from Ge to Ag).", "The comparison with measurements had no search of the whole zone, and took every spin–orbit shift from r²SCAN, so it doesn't test how the edges of CaAgAs are found here."]}, "run_times": ["structure search with the learned potential PET-MAD and D3 (164 atoms): 574 s on 16 vCPUs (AMD EPYC).", "r²SCAN+rVV10 potentials and edges of a bulk crystal in our DFT code (9 atoms): 6 s on 16 vCPUs (AMD EPYC).", "HSE06 band edges of a bulk crystal in our DFT code (9 atoms): 12 s on 16 vCPUs (AMD EPYC).", "r²SCAN+rVV10 relaxation of a slab in our DFT code, 8 runs (56 to 164 atoms): 60 to 4,283 s each on 16 vCPUs (AMD EPYC, Intel Xeon).", "r²SCAN+rVV10 single point of a slab in our DFT code, 3 runs (164 atoms): 338 to 416 s each on 60 vCPUs (Intel Xeon).", "r²SCAN+rVV10 single point of a slab in our DFT code, 4 runs (56 to 108 atoms): 56 to 280 s each on 16 vCPUs (AMD EPYC).", "HSE06 band edges of CaAgAs, at listed points and over the zone, in our DFT code (9 atoms): 65 s on 16 vCPUs (Intel Xeon).", "HSE06 band edges of CaAgAs over the zone, without and with spin–orbit coupling, each started from r²SCAN, in our DFT code (9 atoms): 1,268 s on 16 vCPUs (Intel Xeon)."]}